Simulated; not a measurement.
{"series": "Reactions of WF6 in the gas: exchange at W–F", "what_changes": "the other molecule", "about": "These values are gathered from the members' own records, and the series may have further members that aren't given here. A pair of members is compared in the methods that have both. The methods disagree on it if two put it in opposite orders, each by more than any stated margin, and it's otherwise too close to tell if one is within that margin. Signs are counted likewise. A percentage is null where the mean size is within the margin. Agreement between methods doesn't show that they're right.", "quantities": [{"quantity": "the reaction's enthalpy at 298 K, in kJ/mol", "methods_and_checks": ["Single points in def2-TZVPD in PySCF, on ωB97X-D3(BJ) structures (or in a few cases ωB97X-V's) that the learned potential OrbMol-v2 proposed, with harmonic thermal terms. Each is one reaction of free molecules in the gas, which was listed by rule, and the pair may react faster in another way. Against measurements on small molecules, ωB97M-V missed three of our five marks. Its reaction enthalpies are off by 7 kJ/mol on average (8%) in 27 cases with no transition metal, which passed, and by 20 (24%) in 14 with one, which missed. Its 16 rates of abstraction are off threefold on average, which passed. Its 12 other rates are off twentyfold, and their changes between like cases by 106%, which missed. The worst are its only two of transition metals: Ti(NMe2)4 with NH3 is ten million times too slow, for no known reason, and Fe(CO)4 with H2, which changes spin, 20,000 times too fast. Its 20 activation energies are off by 7 kJ/mol (42%), which missed. In that order CCSD(T), which lacks that Ti case, is off by 6%, 16%, elevenfold, eightfold and 21%. Four more cases have no calculated rate. Nearly all the rates are of silanes and germanes, and none is of Mo, W, Ru, Rh or Ir, nor of an exchange between centres, a silylation, an addition to an oxo or a transfer of O."], "members": [{"member": "WF6 + (CH3)2NNH2 → W(CH3N(CH3)NH)F5 + HF", "ωB97M-V": -8.5, "PW6B95-D3(BJ)": -16.4, "PBE0-D3(BJ)": -11.5, "r²SCAN-D4": 0.0}, {"member": "WF6 + (CH3)3CNH2 → W((CH3)3CNH)F5 + HF", "ωB97M-V": 33.2, "PW6B95-D3(BJ)": 25.1, "PBE0-D3(BJ)": 26.5, "r²SCAN-D4": 40.6}, {"member": "WF6 + Al(C2H5)3 → W(C2H5)F5 + Al(C2H5)2F", "ωB97M-V": -47.6, "PW6B95-D3(BJ)": -52.3, "PBE0-D3(BJ)": -45.6, "r²SCAN-D4": -40.7}, {"member": "WF6 + Al(CH3)2Cl → WClF5 + Al(CH3)2F", "ωB97M-V": 19.4, "PW6B95-D3(BJ)": 11.0, "PBE0-D3(BJ)": 15.0, "r²SCAN-D4": 15.3}, {"member": "WF6 + Al(CH3)3 → W(CH3)F5 + Al(CH3)2F", "ωB97M-V": -29.6, "PW6B95-D3(BJ)": -31.4, "PBE0-D3(BJ)": -26.2, "r²SCAN-D4": -20.0}, {"member": "WF6 + Al(N(CH3)2)3 → W(N(CH3)2)F5 + Al(N(CH3)2)2F", "note": "Its own record has doubts.", "ωB97M-V": -83.1, "PW6B95-D3(BJ)": -92.5, "PBE0-D3(BJ)": -87.4, "r²SCAN-D4": -83.9}, {"member": "WF6 + AlCl3 → WClF5 + AlCl2F", "note": "Its own record has doubts.", "ωB97M-V": 18.7, "PW6B95-D3(BJ)": 10.9, "PBE0-D3(BJ)": 14.3, "r²SCAN-D4": 13.9}, {"member": "WF6 + AlH(CH3)2 → WHF5 + Al(CH3)2F", "note": "Its own record has doubts.", "ωB97M-V": -26.3, "PW6B95-D3(BJ)": -25.3, "PBE0-D3(BJ)": -21.7, "r²SCAN-D4": -12.4}, {"member": "WF6 + AlH3 → WHF5 + AlH2F", "note": "Its own record has doubts.", "ωB97M-V": -18.1, "PW6B95-D3(BJ)": -17.0, "PBE0-D3(BJ)": -13.3, "r²SCAN-D4": -4.0}, {"member": "WF6 + AlI3 → WF5I + AlFI2", "note": "Its own record has doubts.", "ωB97M-V": 33.1, "PW6B95-D3(BJ)": 21.6, "PBE0-D3(BJ)": 27.7, "r²SCAN-D4": 22.7}, {"member": "WF6 + BCl3 → WClF5 + BCl2F", "ωB97M-V": -18.9, "PW6B95-D3(BJ)": -26.7, "PBE0-D3(BJ)": -22.8, "r²SCAN-D4": -22.7}, {"member": "WF6 + BH3 → WHF5 + BH2F", "ωB97M-V": 20.1, "PW6B95-D3(BJ)": 17.6, "PBE0-D3(BJ)": 20.4, "r²SCAN-D4": 34.9}, {"member": "WF6 + CH3CH(CH3)OH → W(CH3CH(CH3)O)F5 + HF", "ωB97M-V": -22.9, "PW6B95-D3(BJ)": -31.0, "PBE0-D3(BJ)": -28.5, "r²SCAN-D4": -20.2}, {"member": "WF6 + CH3CH2OH → W(CH3CH2O)F5 + HF", "ωB97M-V": -19.1, "PW6B95-D3(BJ)": -26.4, "PBE0-D3(BJ)": -24.5, "r²SCAN-D4": -17.5}, {"member": "WF6 + CH3OH → W(CH3O)F5 + HF", "ωB97M-V": -15.7, "PW6B95-D3(BJ)": -22.9, "PBE0-D3(BJ)": -21.0, "r²SCAN-D4": -14.5}, {"member": "WF6 + CH3SH → W(CH3S)F5 + HF", "ωB97M-V": 72.0, "PW6B95-D3(BJ)": 56.1, "PBE0-D3(BJ)": 55.2, "r²SCAN-D4": 65.2}, {"member": "WF6 + Ga(CH3)3 → W(CH3)F5 + Ga(CH3)2F", "ωB97M-V": 40.8, "PW6B95-D3(BJ)": 37.4, "PBE0-D3(BJ)": 42.1, "r²SCAN-D4": 48.3}, {"member": "WF6 + GeH4 → WHF5 + GeH3F", "ωB97M-V": 115.6, "PW6B95-D3(BJ)": 116.2, "PBE0-D3(BJ)": 119.8, "r²SCAN-D4": 132.8}, {"member": "WF6 + H2O2 → W(OOH)F5 + HF", "ωB97M-V": 22.3, "PW6B95-D3(BJ)": 17.6, "PBE0-D3(BJ)": 20.7, "r²SCAN-D4": 15.9}, {"member": "WF6 + HBr → WBrF5 + HF", "note": "Its own record has doubts.", "ωB97M-V": 51.2, "PW6B95-D3(BJ)": 38.6, "PBE0-D3(BJ)": 37.3, "r²SCAN-D4": 45.8}, {"member": "WF6 + HCOOH → W(HCOO)F5 + HF", "ωB97M-V": 50.7, "PW6B95-D3(BJ)": 46.4, "PBE0-D3(BJ)": 48.0, "r²SCAN-D4": 52.2}, {"member": "WF6 + HCl → WClF5 + HF", "note": "Its own record has doubts.", "ωB97M-V": 44.1, "PW6B95-D3(BJ)": 34.9, "PBE0-D3(BJ)": 33.4, "r²SCAN-D4": 40.6}, {"member": "WF6 + HI → WF5I + HF", "note": "Its own record has doubts.", "ωB97M-V": 69.9, "PW6B95-D3(BJ)": 52.0, "PBE0-D3(BJ)": 50.8, "r²SCAN-D4": 60.7}, {"member": "WF6 + HN(CH3)2 → W(N(CH3)2)F5 + HF", "ωB97M-V": 19.6, "PW6B95-D3(BJ)": 10.9, "PBE0-D3(BJ)": 12.5, "r²SCAN-D4": 22.3}, {"member": "WF6 + In(CH3)3 → W(CH3)F5 + In(CH3)2F", "ωB97M-V": 52.4, "PW6B95-D3(BJ)": 48.2, "PBE0-D3(BJ)": 52.4, "r²SCAN-D4": 56.1}, {"member": "WF6 + N2H4 → W(NH2NH)F5 + HF", "ωB97M-V": 10.3, "PW6B95-D3(BJ)": 2.9, "PBE0-D3(BJ)": 4.9, "r²SCAN-D4": 15.5}, {"member": "WF6 + PH3 → W(PH2)F5 + HF", "ωB97M-V": 144.8, "PW6B95-D3(BJ)": 132.4, "PBE0-D3(BJ)": 128.8, "r²SCAN-D4": 145.0}, {"member": "WF6 + Si2Cl6 → W(SiCl3)F5 + SiCl3F", "ωB97M-V": 19.0, "PW6B95-D3(BJ)": 22.7, "PBE0-D3(BJ)": 34.9, "r²SCAN-D4": 36.7}, {"member": "WF6 + Si2H6 → W(SiH3)F5 + SiH3F", "ωB97M-V": 29.2, "PW6B95-D3(BJ)": 32.0, "PBE0-D3(BJ)": 44.9, "r²SCAN-D4": 55.4}, {"member": "WF6 + Si2H6 → WHF5 + SiH3SiH2F", "ωB97M-V": 52.5, "PW6B95-D3(BJ)": 54.7, "PBE0-D3(BJ)": 59.0, "r²SCAN-D4": 70.0}, {"member": "WF6 + SiCl4 → WClF5 + SiCl3F", "ωB97M-V": -9.3, "PW6B95-D3(BJ)": -16.4, "PBE0-D3(BJ)": -11.8, "r²SCAN-D4": -15.5}, {"member": "WF6 + SiH(CH3)3 → WHF5 + SiF(CH3)3", "note": "Its own record has doubts.", "ωB97M-V": 13.8, "PW6B95-D3(BJ)": 17.2, "PBE0-D3(BJ)": 20.8, "r²SCAN-D4": 29.7}, {"member": "WF6 + SiH2Cl2 → W(SiHCl2)F5 + HF", "ωB97M-V": 158.4, "PW6B95-D3(BJ)": 151.1, "PBE0-D3(BJ)": 148.9, "r²SCAN-D4": 173.4}, {"member": "WF6 + SiH2Cl2 → WClF5 + SiH2ClF", "ωB97M-V": -1.9, "PW6B95-D3(BJ)": -9.5, "PBE0-D3(BJ)": -4.7, "r²SCAN-D4": -6.6}, {"member": "WF6 + SiH2Cl2 → WHF5 + SiHCl2F", "ωB97M-V": 24.6, "PW6B95-D3(BJ)": 28.0, "PBE0-D3(BJ)": 31.5, "r²SCAN-D4": 39.4}, {"member": "WF6 + SiH2I2 → WF5I + SiH2FI", "ωB97M-V": 12.0, "PW6B95-D3(BJ)": -0.2, "PBE0-D3(BJ)": 7.6, "r²SCAN-D4": 2.9}, {"member": "WF6 + SiH3N(CH3)2 → W(N(CH3)2)F5 + SiH3F", "ωB97M-V": -58.2, "PW6B95-D3(BJ)": -68.2, "PBE0-D3(BJ)": -60.1, "r²SCAN-D4": -58.9}, {"member": "WF6 + SiH4 → W(SiH3)F5 + HF", "ωB97M-V": 160.3, "PW6B95-D3(BJ)": 155.9, "PBE0-D3(BJ)": 153.3, "r²SCAN-D4": 179.7}, {"member": "WF6 + SiHCl3 → W(SiCl3)F5 + HF", "ωB97M-V": 167.5, "PW6B95-D3(BJ)": 161.0, "PBE0-D3(BJ)": 159.1, "r²SCAN-D4": 182.2}, {"member": "WF6 + TiCl4 → WClF5 + TiCl3F", "ωB97M-V": 15.0, "PW6B95-D3(BJ)": 13.5, "PBE0-D3(BJ)": 12.9, "r²SCAN-D4": 12.8}, {"member": "WF6 + Zn(C2H5)2 → W(C2H5)F5 + Zn(C2H5)F", "ωB97M-V": 38.5, "PW6B95-D3(BJ)": 33.6, "PBE0-D3(BJ)": 38.3, "r²SCAN-D4": 45.3}], "agreement": {"margin": 4.0, "all methods": {"on_each_member's_sign": {"agree": 36, "disagree": 0, "too_close_to_tell": 5}, "on_each_pair's_order": {"agree": 715, "disagree": 23, "too_close_to_tell": 82}}, "PW6B95-D3(BJ) against ωB97M-V": {"on_each_member's_sign": {"agree": 38, "disagree": 0, "too_close_to_tell": 3}, "on_each_pair's_order": {"agree": 745, "disagree": 4, "too_close_to_tell": 71}, "mean_difference": -5.77, "mean_absolute_difference_as_percent_of_the_mean_size": 14.6, "mean_absolute_difference_in_changes_between_members_as_percent_of_their_mean_size": 9.6}, "PBE0-D3(BJ) against ωB97M-V": {"on_each_member's_sign": {"agree": 40, "disagree": 0, "too_close_to_tell": 1}, "on_each_pair's_order": {"agree": 735, "disagree": 12, "too_close_to_tell": 73}, "mean_difference": -2.63, "mean_absolute_difference_as_percent_of_the_mean_size": 13.5, "mean_absolute_difference_in_changes_between_members_as_percent_of_their_mean_size": 13.4}, "r²SCAN-D4 against ωB97M-V": {"on_each_member's_sign": {"agree": 37, "disagree": 0, "too_close_to_tell": 4}, "on_each_pair's_order": {"agree": 725, "disagree": 19, "too_close_to_tell": 76}, "mean_difference": 4.6, "mean_absolute_difference_as_percent_of_the_mean_size": 18.5, "mean_absolute_difference_in_changes_between_members_as_percent_of_their_mean_size": 17.8}}}, {"quantity": "the enthalpy of the fastest path's highest saddle over the free reactants at 298 K, in kJ/mol", "methods_and_checks": ["Single points in def2-TZVPD in PySCF, on ωB97X-D3(BJ) structures (or in a few cases ωB97X-V's) that the learned potential OrbMol-v2 proposed, with harmonic thermal terms. Each is one reaction of free molecules in the gas, which was listed by rule, and the pair may react faster in another way. Against measurements on small molecules, ωB97M-V missed three of our five marks. Its reaction enthalpies are off by 7 kJ/mol on average (8%) in 27 cases with no transition metal, which passed, and by 20 (24%) in 14 with one, which missed. Its 16 rates of abstraction are off threefold on average, which passed. Its 12 other rates are off twentyfold, and their changes between like cases by 106%, which missed. The worst are its only two of transition metals: Ti(NMe2)4 with NH3 is ten million times too slow, for no known reason, and Fe(CO)4 with H2, which changes spin, 20,000 times too fast. Its 20 activation energies are off by 7 kJ/mol (42%), which missed. In that order CCSD(T), which lacks that Ti case, is off by 6%, 16%, elevenfold, eightfold and 21%. Four more cases have no calculated rate. Nearly all the rates are of silanes and germanes, and none is of Mo, W, Ru, Rh or Ir, nor of an exchange between centres, a silylation, an addition to an oxo or a transfer of O."], "members": [{"member": "WF6 + (CH3)2NNH2 → W(CH3N(CH3)NH)F5 + HF", "ωB97M-V": 63.5, "PW6B95-D3(BJ)": 55.8, "PBE0-D3(BJ)": 59.5, "r²SCAN-D4": 52.0}, {"member": "WF6 + (CH3)3CNH2 → W((CH3)3CNH)F5 + HF", "ωB97M-V": 89.9, "PW6B95-D3(BJ)": 86.0, "PBE0-D3(BJ)": 86.0, "r²SCAN-D4": 83.3}, {"member": "WF6 + Al(C2H5)3 → W(C2H5)F5 + Al(C2H5)2F", "ωB97M-V": 21.3, "PW6B95-D3(BJ)": 7.8, "PBE0-D3(BJ)": 17.0, "r²SCAN-D4": 4.8}, {"member": "WF6 + Al(CH3)2Cl → WClF5 + Al(CH3)2F", "ωB97M-V": 28.0, "PW6B95-D3(BJ)": 20.0, "PBE0-D3(BJ)": 29.5, "r²SCAN-D4": 23.7}, {"member": "WF6 + Al(CH3)3 → W(CH3)F5 + Al(CH3)2F", "ωB97M-V": 20.8, "PW6B95-D3(BJ)": 12.3, "PBE0-D3(BJ)": 18.5, "r²SCAN-D4": 7.3}, {"member": "WF6 + Al(N(CH3)2)3 → W(N(CH3)2)F5 + Al(N(CH3)2)2F", "note": "Its own record has doubts.", "ωB97M-V": 0.7, "PW6B95-D3(BJ)": -11.8, "PBE0-D3(BJ)": -4.2, "r²SCAN-D4": -17.5}, {"member": "WF6 + AlCl3 → WClF5 + AlCl2F", "note": "Its own record has doubts.", "ωB97M-V": 34.5, "PW6B95-D3(BJ)": 22.0, "PBE0-D3(BJ)": 38.9, "r²SCAN-D4": 29.5}, {"member": "WF6 + AlH(CH3)2 → WHF5 + Al(CH3)2F", "note": "Its own record has doubts.", "ωB97M-V": 1.9, "PW6B95-D3(BJ)": -3.6, "PBE0-D3(BJ)": 0.9, "r²SCAN-D4": -5.5}, {"member": "WF6 + AlH3 → WHF5 + AlH2F", "note": "Its own record has doubts.", "ωB97M-V": 2.8, "PW6B95-D3(BJ)": -2.1, "PBE0-D3(BJ)": 1.7, "r²SCAN-D4": -5.2}, {"member": "WF6 + AlI3 → WF5I + AlFI2", "note": "Its own record has doubts.", "ωB97M-V": 28.0, "PW6B95-D3(BJ)": 18.9, "PBE0-D3(BJ)": 25.9, "r²SCAN-D4": 23.8}, {"member": "WF6 + BCl3 → WClF5 + BCl2F", "ωB97M-V": 76.1, "PW6B95-D3(BJ)": 77.3, "PBE0-D3(BJ)": 81.8, "r²SCAN-D4": 74.7}, {"member": "WF6 + BH3 → WHF5 + BH2F", "ωB97M-V": 30.8, "PW6B95-D3(BJ)": 26.0, "PBE0-D3(BJ)": 27.3, "r²SCAN-D4": 22.7}, {"member": "WF6 + CH3C(O)OH → W(CH3C(O)O)F5 + HF", "note": "Its own record has doubts.", "ωB97M-V": 47.5, "PW6B95-D3(BJ)": 44.1, "PBE0-D3(BJ)": 45.8, "r²SCAN-D4": 41.1}, {"member": "WF6 + CH3CH(CH3)OH → W(CH3CH(CH3)O)F5 + HF", "ωB97M-V": 47.6, "PW6B95-D3(BJ)": 45.8, "PBE0-D3(BJ)": 46.5, "r²SCAN-D4": 36.9}, {"member": "WF6 + CH3CH2OH → W(CH3CH2O)F5 + HF", "ωB97M-V": 50.0, "PW6B95-D3(BJ)": 48.3, "PBE0-D3(BJ)": 49.1, "r²SCAN-D4": 38.9}, {"member": "WF6 + CH3OH → W(CH3O)F5 + HF", "ωB97M-V": 53.2, "PW6B95-D3(BJ)": 52.5, "PBE0-D3(BJ)": 52.5, "r²SCAN-D4": 41.7}, {"member": "WF6 + CH3SH → W(CH3S)F5 + HF", "ωB97M-V": 94.9, "PW6B95-D3(BJ)": 86.5, "PBE0-D3(BJ)": 81.9, "r²SCAN-D4": 76.1}, {"member": "WF6 + Ga(CH3)3 → W(CH3)F5 + Ga(CH3)2F", "ωB97M-V": 51.5, "PW6B95-D3(BJ)": 45.1, "PBE0-D3(BJ)": 53.3, "r²SCAN-D4": 40.0}, {"member": "WF6 + GeH4 → WHF5 + GeH3F", "ωB97M-V": 138.5, "PW6B95-D3(BJ)": 130.4, "PBE0-D3(BJ)": 136.5, "r²SCAN-D4": 136.0}, {"member": "WF6 + H2O2 → W(OOH)F5 + HF", "ωB97M-V": 75.5, "PW6B95-D3(BJ)": 74.3, "PBE0-D3(BJ)": 73.8, "r²SCAN-D4": 57.9}, {"member": "WF6 + HBr → WBrF5 + HF", "note": "Its own record has doubts.", "ωB97M-V": 111.8, "PW6B95-D3(BJ)": 105.5, "PBE0-D3(BJ)": 102.2, "r²SCAN-D4": 93.9}, {"member": "WF6 + HCOOH → W(HCOO)F5 + HF", "ωB97M-V": 58.4, "PW6B95-D3(BJ)": 55.8, "PBE0-D3(BJ)": 57.6, "r²SCAN-D4": 53.0}, {"member": "WF6 + HCl → WClF5 + HF", "note": "Its own record has doubts.", "ωB97M-V": 106.0, "PW6B95-D3(BJ)": 102.2, "PBE0-D3(BJ)": 98.3, "r²SCAN-D4": 88.9}, {"member": "WF6 + HI → WF5I + HF", "note": "Its own record has doubts.", "ωB97M-V": 128.9, "PW6B95-D3(BJ)": 118.3, "PBE0-D3(BJ)": 115.4, "r²SCAN-D4": 108.4}, {"member": "WF6 + HN(CH3)2 → W(N(CH3)2)F5 + HF", "ωB97M-V": 83.3, "PW6B95-D3(BJ)": 82.2, "PBE0-D3(BJ)": 80.1, "r²SCAN-D4": 75.2}, {"member": "WF6 + In(CH3)3 → W(CH3)F5 + In(CH3)2F", "ωB97M-V": 52.0, "PW6B95-D3(BJ)": 44.7, "PBE0-D3(BJ)": 53.9, "r²SCAN-D4": 40.2}, {"member": "WF6 + N2H4 → W(NH2NH)F5 + HF", "ωB97M-V": 72.8, "PW6B95-D3(BJ)": 67.5, "PBE0-D3(BJ)": 65.0, "r²SCAN-D4": 58.7}, {"member": "WF6 + PH3 → W(PH2)F5 + HF", "ωB97M-V": 170.3, "PW6B95-D3(BJ)": 161.3, "PBE0-D3(BJ)": 153.3, "r²SCAN-D4": 153.6}, {"member": "WF6 + Si2Cl6 → W(SiCl3)F5 + SiCl3F", "ωB97M-V": 252.0, "PW6B95-D3(BJ)": 231.6, "PBE0-D3(BJ)": 247.4, "r²SCAN-D4": 238.5}, {"member": "WF6 + Si2H6 → W(SiH3)F5 + SiH3F", "ωB97M-V": 192.2, "PW6B95-D3(BJ)": 175.7, "PBE0-D3(BJ)": 189.8, "r²SCAN-D4": 188.4}, {"member": "WF6 + Si2H6 → WHF5 + SiH3SiH2F", "ωB97M-V": 111.4, "PW6B95-D3(BJ)": 102.4, "PBE0-D3(BJ)": 109.1, "r²SCAN-D4": 108.2}, {"member": "WF6 + SiCl4 → WClF5 + SiCl3F", "ωB97M-V": 134.3, "PW6B95-D3(BJ)": 127.2, "PBE0-D3(BJ)": 137.6, "r²SCAN-D4": 130.4}, {"member": "WF6 + SiH(CH3)3 → WHF5 + SiF(CH3)3", "note": "Its own record has doubts.", "ωB97M-V": 79.9, "PW6B95-D3(BJ)": 72.9, "PBE0-D3(BJ)": 79.0, "r²SCAN-D4": 77.5}, {"member": "WF6 + SiH2Cl2 → W(SiHCl2)F5 + HF", "ωB97M-V": 214.2, "PW6B95-D3(BJ)": 202.6, "PBE0-D3(BJ)": 199.8, "r²SCAN-D4": 202.7}, {"member": "WF6 + SiH2Cl2 → WClF5 + SiH2ClF", "ωB97M-V": 118.3, "PW6B95-D3(BJ)": 111.1, "PBE0-D3(BJ)": 121.0, "r²SCAN-D4": 114.4}, {"member": "WF6 + SiH2Cl2 → WHF5 + SiHCl2F", "ωB97M-V": 103.8, "PW6B95-D3(BJ)": 93.9, "PBE0-D3(BJ)": 98.9, "r²SCAN-D4": 94.7}, {"member": "WF6 + SiH2I2 → WF5I + SiH2FI", "ωB97M-V": 124.9, "PW6B95-D3(BJ)": 110.1, "PBE0-D3(BJ)": 123.1, "r²SCAN-D4": 119.4}, {"member": "WF6 + SiH4 → W(SiH3)F5 + HF", "ωB97M-V": 219.9, "PW6B95-D3(BJ)": 209.9, "PBE0-D3(BJ)": 202.8, "r²SCAN-D4": 205.5}, {"member": "WF6 + SiHCl3 → W(SiCl3)F5 + HF", "ωB97M-V": 234.8, "PW6B95-D3(BJ)": 222.5, "PBE0-D3(BJ)": 216.6, "r²SCAN-D4": 214.9}, {"member": "WF6 + TiCl4 → WClF5 + TiCl3F", "ωB97M-V": 58.1, "PW6B95-D3(BJ)": 51.3, "PBE0-D3(BJ)": 63.8, "r²SCAN-D4": 56.1}, {"member": "WF6 + Zn(C2H5)2 → W(C2H5)F5 + Zn(C2H5)F", "ωB97M-V": 58.3, "PW6B95-D3(BJ)": 48.1, "PBE0-D3(BJ)": 59.6, "r²SCAN-D4": 47.4}], "agreement": {"margin": 4.0, "all methods": {"on_each_member's_sign": {"agree": 38, "disagree": 0, "too_close_to_tell": 3}, "on_each_pair's_order": {"agree": 754, "disagree": 7, "too_close_to_tell": 59}}, "PW6B95-D3(BJ) against ωB97M-V": {"on_each_member's_sign": {"agree": 38, "disagree": 0, "too_close_to_tell": 3}, "on_each_pair's_order": {"agree": 768, "disagree": 1, "too_close_to_tell": 51}, "mean_difference": -7.57, "mean_absolute_difference_as_percent_of_the_mean_size": 8.6, "mean_absolute_difference_in_changes_between_members_as_percent_of_their_mean_size": 7.2}, "PBE0-D3(BJ) against ωB97M-V": {"on_each_member's_sign": {"agree": 38, "disagree": 0, "too_close_to_tell": 3}, "on_each_pair's_order": {"agree": 774, "disagree": 3, "too_close_to_tell": 43}, "mean_difference": -3.56, "mean_absolute_difference_as_percent_of_the_mean_size": 5.6, "mean_absolute_difference_in_changes_between_members_as_percent_of_their_mean_size": 9.2}, "r²SCAN-D4 against ωB97M-V": {"on_each_member's_sign": {"agree": 38, "disagree": 0, "too_close_to_tell": 3}, "on_each_pair's_order": {"agree": 774, "disagree": 3, "too_close_to_tell": 43}, "mean_difference": -10.0, "mean_absolute_difference_as_percent_of_the_mean_size": 11.3, "mean_absolute_difference_in_changes_between_members_as_percent_of_their_mean_size": 9.2}}}]}